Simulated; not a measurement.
{"film": "amorphous In–Ga–Zn oxide (In:Ga:Zn = 10:1:1)", "defect": "an added N₂ molecule", "series": "N₂ molecules in amorphous In–Ga–Zn oxide (In:Ga:Zn = 10:1:1), from site to site", "method": "Plane-wave PAW DFT in our DFT code, at the one k-point (¼, ¼, ¼) and at the film's own fixed lattice. r²SCAN found the structures, with the middle of a smooth cutoff at 330 eV in the searches and then at 540 eV. HSE06, DD-PBE0 and HISS are single points at those structures, at 510 eV. DD-PBE0 has 1/ε∞ = 0.25 of exact exchange, by the film's calculated ε∞, and HISS is a double range-separated hybrid. An even number of electrons was relaxed without spin, and then tested for a lower magnetic state in r²SCAN, but not in the hybrids. \"HSE06, relaxed\" is no single point, but has each structure converged again in HSE06. At each charge DFT relaxed starting structures about the site. Where a first round of those gave a form of the wanted sort, with an even number of electrons, a learned potential proposed more. The lowest form of that sort was taken, which needn't be the lowest in the cell. Where hops were searched, it then settled, step by step, into any lower minimum that it reaches with its charge kept, either over less than 0.2 eV or, if that minimum is no hop away, by a way no higher than its lowest hop. The film wasn't annealed about it. Only whole, neutral N₂ was searched. The first starts lay within about 3.5 Å of the chosen O, and were followed wherever they relaxed to. No dispersion correction was added, which would lower a molecule's energy in the film. Its turning and rattling are treated as harmonic vibrations, which is crude in a wide void. A formation energy counts from the free molecule at rest. The edges are from a 2×2×2 mesh through Γ. Electrons that spread over more than a quarter of the atoms are the band's, and give no value. Atoms' charges and spins, lengths and harmonic wavenumbers are r²SCAN's, the last with all but the defect's own atoms held. A free energy adds the ideal gases, those atoms' modes and an O₂'s spin states, less the chosen O's three modes for each O of the film that those atoms include or replace, and no other change in the film's vibrations or edges. To see whether the glass itself had relaxed, each of r²SCAN's forms was undone and relaxed, which can miss a gain. A form one hop away wasn't, and may include one. It's the end of a hop that was recorded, and others may end lower. In, Ga and Zn count as bonded to O, F or N within 2.65, 2.35 and 2.5 Å, and to Cl within 0.35 more. Two anions are bonded within 2.1 Å, or 2.3 with Cl. A metal's count of O leaves out an added O₂. Its bond to O is broken or made if it passes that length by 0.15 Å on both sides. Coordinates are in Å from the middle of the defect's anions, or from the O that has most of a lone hole, as are a form's distances to the chosen site and to other forms. The film's change leaves out any atom that is added or taken out, with its bonds.", "film's_making": "The film is modelled by 7 cubic, periodic and stoichiometric cells of 177 atoms, with no surface and no hydrogen of their own. A learned potential cooled each from a melt, at 30 K/ps from 1,900 to 700 K, at no pressure. Most compositions were cooled more slowly, but those like this one then tend to crystallise. 1 more of this film's cells was dropped for beginning to crystallise. r²SCAN relaxed the cells to zero pressure, though a cube keeps a shear stress of about 1 GPa, and aged them: it put a vacancy (neutral, and +2) or a proton at each O, or a hydride beside each metal atom, relaxed, undid that and relaxed again, and kept any form that was over 0.04 eV lower with no O–O or metal–metal bond. A wider search can still find lower ones. A sputtered or ALD film isn't made so, and its structure may differ.", "known_errors": "At 30 sites of ten such defects in three compositions, r²SCAN's search was repeated with up to twice the starts and other random shakes. Of their 55 forms, 51 kept their energy within 0.05 eV. The other four differed by 0.3 to 0.5 eV (20 to 35% of r²SCAN's mean gap), two each way, so a search can miss a lower form. In cells four times as large, relaxed again in r²SCAN at the lower cutoff and with no new search, 55 formation energies moved by 0.13 eV, and 39 levels by 0.12 (root mean squares; both about 9% of that gap). Those of charged added O, of two holes and of two trapped electrons moved by up to 0.5. At the same structures, 16 r²SCAN levels differed in VASP by 0.04 eV, and 47 formation energies by 0.08 (root mean squares; 3 and 6% of that gap).", "lab_check": "No energy or level of this defect in an amorphous film was compared with a measurement, so those and their trends with composition are unchecked.", "cell": {"atoms": "In60 Ga6 Zn6 O105", "side_Å": 13.34, "film's_density_g/cm³": 6.57}, "site": "cell 1, site 138, an O that was chosen beside its cell's widest void", "cell's_gap_eV": {"r²SCAN": 1.03, "HSE06": 2.08, "DD-PBE0": 2.76, "HISS": 2.98, "HSE06, relaxed": 2.15}, "charges": [{"charge": "0", "starting_structures": "27", "it_is": "an N₂ molecule", "bonds": ["N–N at 1.094 Å"], "its_anions": [{"atom": "N", "its_metals_(and_how_many_O_each_has)": "Zn at 2.26 Å (4 O)", "Bader_charge_e": -0.05}, {"atom": "N", "its_metals_(and_how_many_O_each_has)": "none", "Bader_charge_e": -0.04}], "from_the_chosen_site_Å": 3.1, "film's_change": {"furthest_move": "O by 0.19 Å"}, "atoms_within_3.5_Å_xyz": "N -0.02 -0.50 -0.22; N 0.02 0.50 0.22; Zn -1.21 -2.41 -0.14; O -1.95 1.62 -1.27; O 2.59 0.90 -1.14; O 0.18 -0.31 -2.97; O -2.47 -1.44 0.91; O 0.54 -0.83 2.94; In 1.84 2.57 -0.19; In -1.76 -0.61 2.66; O 2.40 -2.21 0.09; O 1.93 2.02 1.88; O 0.02 3.43 0.65", "its_own_atoms'_wavenumbers_cm⁻¹": [2385, 231, 187, 156, 148, 110], "formation_energy_eV": {"r²SCAN": 0.39, "HSE06": 0.76, "DD-PBE0": 0.75, "HISS": 0.64, "HSE06, relaxed": 0.76}, "to_add_for_a_free_energy_eV": {"against": "1 bar of N₂", "100 °C": 0.58}}], "note_on_the_runs": "A run of rough relaxations has up to four, with the time of all and the steps of the longest.", "run_times": ["rough r²SCAN relaxations of a search, in our DFT code, 8 runs (177 to 179 atoms): 81 to 1,516 s each on 4 vCPUs (AMD EPYC, Intel Xeon).", "relaxations with a learned potential, and not DFT (179 atoms): 8 s on one shared H100.", "r²SCAN relaxation and single point, in our DFT code (179 atoms): 560 s on 8 vCPUs (AMD EPYC 9755).", "single points in HSE06, DD-PBE0, HISS, with the search for lower states, in our DFT code (179 atoms): 56 s on one H100.", "HSE06 relaxation and single point, in our DFT code (179 atoms): 27 s on one H100.", "r²SCAN force constants by finite differences, in our DFT code, 2 runs (177 to 179 atoms): 467 to 686 s each on 8 vCPUs (AMD EPYC 9755).", "the molecule N₂ in each method, with its modes, in our DFT code (2 atoms): 176 s on 8 vCPUs (AMD EPYC 9755).", "rough r²SCAN relaxations of a search, in our DFT code (177 atoms): 66 s on 8 vCPUs (AMD EPYC).", "r²SCAN relaxation and single point, in our DFT code (177 atoms): 14 s on one H200.", "single points in HSE06, DD-PBE0, HISS, with the search for lower states, in our DFT code (177 atoms): 46 s on one H200.", "HSE06 relaxation and single point, in our DFT code (177 atoms): 21 s on one H200.", "single points in r²SCAN, HSE06, DD-PBE0, HISS, with the search for lower states, in our DFT code (177 atoms): 138 s on one H200.", "single points in HSE06, with the search for lower states, in our DFT code (177 atoms): 45 s on one H200."]}